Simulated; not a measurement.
{"formula": "BaNiSn", "space_group": "Pnma", "property": "plasma frequency and Fermi velocity", "method": {"name": "r²SCAN", "program": "The DFT code and BoltzTraP2 26.3.1", "known_error": "In our tests on 28 metals, its plasma frequencies missed the measured ones by 13% in the median and were mostly too high, most of all in the magnets Fe and FeSn, at 1.7 and 2.6 times the measured."}, "notes": ["BoltzTraP2 interpolated the bands from 288 irreducible k-points. The sums over the Fermi surface are at 300 K, without spin–orbit coupling. The plasma frequency is Drude's, unscreened. All electrons are taken to have one mean free path λ, which isn't calculated. Correlations that make electrons heavier are left out."], "values": {"plasma_frequency_eV": 2.25, "rms_fermi_velocity_1e5_m_per_s": 2.8, "resistivity_times_mean_free_path_1e-16_ohm_m2": 29.1, "lowest_plasma_frequency_eV": 1.4, "highest_plasma_frequency_eV": 2.72, "resistivity_times_mean_free_path_along_best_axis_1e-16_ohm_m2": 21.0, "resistivity_times_mean_free_path_along_worst_axis_1e-16_ohm_m2": 68.9}, "structure": {"cell": {"a": 6.053, "b": 4.431, "c": 12.689}, "sites": [["Ba", "4c", 0.1234, 0.25, 0.1406], ["Ni", "4c", 0.0864, 0.25, 0.4599], ["Sn", "4c", 0.3696, 0.25, 0.8697]], "relaxed_in": "r²SCAN", "starting_structure": "a guess, made by putting other elements into another crystal's structure, and relaxing or resizing it with learned potentials"}, "ground_state": {"method": "r²SCAN", "program": "dft", "energy_above_hull_meV_per_atom": 79, "magnetic_order": "none"}, "notes_on_the_results": {"notes": ["The plasma frequency is 2.72 eV along b, 2.41 along c and 1.40 along a, with a root mean square of 2.25. On their own k-mesh, these sums have 0.70 states per eV and atom at the Fermi level.", "The resistivity times λ is 21.0 × 10⁻¹⁶ Ω m² along b, 24.5 along c and 68.9 along a, with a harmonic mean of 29.1."]}, "run_times": {"this_property": ["r²SCAN single point with band energies, 5 runs (12 atoms, 140 k-points): from 6 s (bands at 50 k-points) to 37 s (bands at 320 k-points) on 16 vCPUs, summing to 1.8 min.", "BoltzTraP2, band interpolation and Boltzmann transport, 3 runs (12 atoms, 8 bands): from 2 s (50 irreducible k-points) to 2 s (288 irreducible k-points) on 4 vCPUs (AMD EPYC), summing to 6 s.", "Together these used 28 vCPU-minutes."]}}